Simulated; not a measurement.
{"series": "The size of W on a site of Hf in crystals with a gap, at the charge +2", "what_changes": "the host", "about": "These values are gathered from the members' own records, and the series may have further members that aren't given here. A pair of members is compared in the methods that have both. The methods disagree on it if two put it in opposite orders, each by more than any stated margin, and it's otherwise too close to tell if one is within that margin. Signs are counted likewise. A percentage is null where the mean size is within the margin. Agreement between methods doesn't show that they're right.", "quantities": [{"quantity": "the relaxation volume with the Fermi level tied to the conduction band's edge, in Å³", "methods_and_checks": ["Plane-wave PAW DFT, from supercells' stresses, with each method on its own lattice. Against measurements, and as a share of their mean size, HSE06 missed the volumes of 12 dopants in Si, Ge, GaAs and diamond by 20% on average, the pressure shifts of 16 levels in Si, Ge, GaAs and InP by 19%, and the traceless dipoles of 6 defects in Si and diamond by 26%, with every clear sign right. Most of those levels' shifts are largely the band's own. No other host was checked, and so no oxide or nitride."], "members": [{"member": "monoclinic HfO2", "HSE06": -4.6, "DD-r²SCAN": -3.9, "r²SCAN": -3.9}, {"member": "polar Hf0.5Zr0.5O2 with its cations ordered", "HSE06": -0.3, "DD-r²SCAN": 0.0, "r²SCAN": 0.3}, {"member": "polar orthorhombic HfO2", "HSE06": -0.9, "DD-r²SCAN": -0.8, "r²SCAN": -0.3}], "agreement": {"margin": 0.7, "all methods": {"on_each_member's_sign": {"agree": 1, "disagree": 0, "too_close_to_tell": 2}, "on_each_pair's_order": {"agree": 2, "disagree": 0, "too_close_to_tell": 1}}, "DD-r²SCAN against HSE06": {"on_each_member's_sign": {"agree": 2, "disagree": 0, "too_close_to_tell": 1}, "on_each_pair's_order": {"agree": 2, "disagree": 0, "too_close_to_tell": 1}, "mean_difference": 0.367, "mean_absolute_difference_as_percent_of_the_mean_size": 19.0, "mean_absolute_difference_in_changes_between_members_as_percent_of_their_mean_size": 14.0}, "r²SCAN against HSE06": {"on_each_member's_sign": {"agree": 1, "disagree": 0, "too_close_to_tell": 2}, "on_each_pair's_order": {"agree": 2, "disagree": 0, "too_close_to_tell": 1}, "mean_difference": 0.633, "mean_absolute_difference_as_percent_of_the_mean_size": 32.8, "mean_absolute_difference_in_changes_between_members_as_percent_of_their_mean_size": 2.3}}}]}